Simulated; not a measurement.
{"formula": "Ba4LaPt3O12", "space_group": "C2/m", "property": "orbital make-up of the electronic states", "method": {"name": "r²SCAN, with Löwdin's projections of the states", "program": "our DFT code", "known_error": "In our tests on 61 crystals, our DFT code and VASP agreed within 0.05 eV on a centre and 1 point on a share nine times in ten, but another choice of orbitals often changes a share by 10 to 60% of itself, and typically moves a centre by 0.1 eV, or by 0.3 for an early metal's d and 0.7 for a metal's p."}, "notes": ["Our DFT code projects the states on free atoms' orbitals, made orthogonal by Löwdin's method, and our own script averages over energy, so counts and shares are approximate.", "A shell's centre is the mean energy of the middle 80% of its filled states, over all its element's atoms, and its marks are the means around their 10% and 90% points. Its count includes its share of the bonds, so a formally empty shell has one too.", "What a shell has below the lowest energy that is counted, as in the 2s bands of N, O and F, is left out, so its count can be short.", "Energies are from the Fermi level, and states are counted down to −12 eV, or −17 for Ba 5p. A shell may have gaps between its marks, so its centre is a mean and needn't be a level. Weight in a distant band can pull a mark far out, and the centre too.", "Densities of states are of both spins, and are converged to about 5%, except beside narrow peaks and in dips. Those at the Fermi level are averaged over about 0.1 eV, so beside a steep edge they take in its tail.", "The rest of the states lies in shells that aren't named, such as most elements' outer s, or in no orbital, as between the atoms. Most metals' empty p shells aren't projected on, so their neighbours' counts and shares take in part of that weight.", "The empty d shell of Ba is projected on for the shares, and not for the counts.", "The d shells of Ba and La are wide enough to take in part of the neighbours' states, so their weight in the filled states and at the Fermi level can be too high.", "The f shell of La is empty in the free atom, so its count is mixed in from other states, and its weight in the filled states and at the Fermi level depends much on the projection.", "These states are calculated without spin–orbit coupling, which would split Ba 5p and Pt 5d.", "The remaining notes are on the crystal's structure and ground state.", "Without a U, r²SCAN can turn an insulating oxide or halide with moments into a metal.", "r²SCAN can give a metal moments that are too large, or that the real one lacks, and can choose the wrong order."], "caution": "The crystal's structure or ground state is in some doubt; see the notes after the results.", "structure": {"cell": {"a": 10.289, "b": 5.899, "c": 11.333, "beta": 113.87}, "sites": [["Ba", "4i", 0.1325, 0, 0.3771], ["Ba", "4i", 0.2673, 0, 0.8532], ["La", "2a", 0, 0, 0], ["Pt", "2d", 0, 0.5, 0.5], ["Pt", "4i", 0.4392, 0, 0.2399], ["O", "4i", 0.2497, 0, 0.0961], ["O", "4i", 0.3737, 0, 0.598], ["O", "8j", 0.0026, 0.2626, 0.1536], ["O", "8j", 0.1094, 0.2786, 0.6439]], "relaxed_in": "r²SCAN", "starting_structure": "a guess, made by putting other elements into another crystal's structure, and relaxing or resizing it with learned potentials"}, "values": {"filled_shells": {"Ba 5p": {"electrons_per_atom": 5.9, "centre_eV": -11.66, "lower_mark_eV": -11.9, "upper_mark_eV": -11.0}, "La 5d": {"electrons_per_atom": 1.4, "centre_eV": -3.06, "lower_mark_eV": -7.1, "upper_mark_eV": -0.8}, "La 4f": {"electrons_per_atom": 0.3, "centre_eV": -1.93, "lower_mark_eV": -4.6, "upper_mark_eV": -0.3}, "Pt 5d": {"electrons_per_atom": 7.5, "centre_eV": -3.95, "lower_mark_eV": -6.4, "upper_mark_eV": -0.3}, "O 2p": {"electrons_per_atom": 5.0, "centre_eV": -2.89, "lower_mark_eV": -5.9, "upper_mark_eV": -0.8}}, "states_at_the_fermi_level_per_eV_per_atom": 0.41, "mean_states_per_eV_per_atom_in_ranges_from_the_fermi_level": {"−1.5 to 0 eV": 0.7, "−0.3 to 0 eV": 1.06, "0 to 0.3 eV": 0.17, "0 to 1.5 eV": 0.034}, "shares_at_the_fermi_level_percent": {"O 2p": 54, "Pt 5d": 39, "Ba 5d": 3, "the rest": 3}, "states_at_the_fermi_level_per_eV_per_atom_of_its_element": {"Ba 5d": 0.061, "La 5d": 0.031, "La 4f": 0.038, "Pt 5d": 1.08, "O 2p": 0.38}}, "ground_state": {"method": "r²SCAN", "program": "our DFT code", "energy_above_hull_meV_per_atom": 6, "magnetic_order": "ferromagnetic", "kind_of_order_is_decided_in_this_method": false}, "notes_on_the_results": {"notes": ["Within 1.5 eV of the Fermi level the density of states, per eV and atom and averaged over about 0.1 eV, is highest (1.18) at −0.20 eV. It stays above half of that from −0.47 to −0.03 eV. Within 1.5 eV of the Fermi level it is lowest (0.000) at +1.40 eV.", "The remaining notes are on the crystal's structure and ground state.", "The magnetic order is undecided, since a rougher run with opposed spins, which are slight within the atomic spheres, ended near or below parallel spins and wasn't followed up.", "The ground state's Fermi level lies about 0.2 eV below a gap of about 2.3 eV, with 1 hole between them for every 20 atoms. A functional without exact exchange, or a high symmetry, can spread out a carrier that the real crystal traps."]}, "run_times": {"this_property": ["Our DFT code, r²SCAN single point with density of states, 2 runs (20 atoms, 7×7×7 k-mesh, 13×13×13 k-mesh for the density of states, spin-polarised): 4.7 to 4.8 min each on 16 vCPUs (AMD EPYC).", "Of these, the runs added for the analysis of the shells (methods run: r²SCAN) used 77 vCPU-minutes.", "Of these, the runs added for the analysis of the Fermi level (methods run: r²SCAN) used 75 vCPU-minutes.", "A calculation may also rest on runs that weren't added for it."]}}